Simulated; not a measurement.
{"material": "amorphous As₂₂Si₁₂Te₅₂.₈Se₁₃.₂", "family": "chalcogenide glasses", "design": {"Ge": 0, "As": 22, "Sb": 0, "Si": 12, "Ga": 0, "chalcogens": {"Te": 80, "Se": 20}}, "nominal_atomic_percent": {"As": 22, "Si": 12, "Te": 52.8, "Se": 13.2}, "method": "One small cell of this glass, which a learned potential quenched from the melt. r²SCAN-D3 in the DFT code relaxed the atoms without spin, in a cell whose volume the potential had set, and HSE06 was run on the result. A gap lies between a cell's highest filled and lowest empty levels at Γ. The gap without tail states leaves about four orbitals per hundred atoms out of each band. The formation energy is from the elements' crystals, with no correction. The quench is many orders of magnitude faster than any real melt's, and the glass has no hydrogen or pores, so a deposited film may be denser or lighter. This composition may crystallise or unmix when it is really melted. In tests r²SCAN-D3 lowered the potential's resting cells by 20 to 75 meV/atom, so the potential's structures are approximate.", "check_against_measurements": "None of these values has been checked against measurements.", "atoms_in_the_cell": {"As": 18, "Se": 11, "Si": 10, "Te": 43}, "shows_crystalline_order": false, "formation_energy_ev_per_atom": 0.023, "r2scan_gap_ev": 0.264, "r2scan_gap_without_tail_states_ev": 1.202, "hse06_gap_ev": 0.36, "hse06_gap_without_tail_states_ev": 1.58, "relaxation": {"converged": true, "steps": 21, "energy_change_ev": -2.211, "largest_force_left_ev_per_angstrom": 0.037}, "structure_from_the_learned_potential": {"cubic_cell_side_angstrom": 14.048, "positions_angstrom": {"As": [[9.194, 3.026, 7.629], [6.02, 2.306, 13.61], [5.974, 5.391, 7.337], [1.891, 4.47, 12.955], [8.4, 5.228, 6.647], [6.33, 7.51, 3.954], [0.952, 1.489, 2.816], [12.923, 13.34, 13.122], [11.788, 0.271, 8.489], [7.244, 10.053, 1.245], [9.515, 8.117, 13.155], [14.04, 11.864, 4.606], [8.648, 4.379, 4.276], [5.089, 2.879, 11.372], [11.496, 6.957, 5.798], [2.117, 4.593, 1.411], [0.645, 1.011, 13.423], [3.203, 2.533, 2.42]], "Se": [[8.652, 11.49, 10.511], [6.75, 0.106, 9.066], [1.38, 8.045, 11.124], [2.964, 9.389, 3.664], [12.43, 13.304, 1.474], [7.243, 3.559, 10.518], [9.358, 11.255, 0.958], [11.295, 1.51, 4.623], [12.628, 4.726, 3.045], [13.703, 7.976, 5.471], [10.334, 0.841, 10.36]], "Si": [[7.107, 2.314, 8.588], [0.029, 3.482, 1.779], [12.658, 3.346, 4.875], [12.896, 9.779, 4.331], [9.283, 2.336, 5.348], [5.152, 9.564, 4.367], [13.98, 11.806, 2.21], [10.511, 9.682, 2.16], [8.89, 13.428, 9.362], [2.169, 11.004, 5.102]], "Te": [[12.988, 12.117, 9.382], [4.255, 8.996, 12.847], [7.481, 0.175, 13.136], [3.65, 13.074, 5.243], [11.12, 10.791, 10.919], [6.167, 11.536, 3.171], [3.826, 13.285, 11.612], [2.322, 13.953, 7.547], [2.082, 11.941, 0.933], [9.596, 3.728, 0.208], [3.974, 0.968, 0.452], [9.768, 7.342, 1.626], [4.983, 7.1, 1.75], [4.291, 5.258, 12.182], [0.927, 2.419, 5.241], [11.406, 6.632, 12.084], [5.257, 9.88, 6.88], [1.775, 4.55, 9.103], [11.067, 8.279, 8.071], [7.381, 6.685, 12.594], [9.371, 1.104, 0.839], [12.252, 4.683, 6.954], [6.968, 5.136, 1.015], [0.187, 6.801, 9.233], [6.453, 3.112, 3.494], [13.071, 9.383, 1.747], [12.941, 2.972, 13.619], [9.917, 13.013, 7.114], [13.738, 2.797, 9.573], [5.815, 11.205, 13.342], [7.401, 0.776, 4.795], [7.869, 8.963, 7.134], [4.583, 6.065, 5.236], [10.161, 6.171, 9.685], [1.572, 1.044, 10.936], [0.789, 6.862, 13.327], [0.528, 11.329, 12.756], [4.79, 9.054, 10.102], [3.048, 11.811, 9.194], [5.021, 2.958, 7.348], [1.845, 9.826, 7.313], [10.409, 10.15, 4.628], [7.323, 7.881, 9.787]]}}, "structure_relaxed_by_dft": {"cubic_cell_side_angstrom": 14.048, "positions_angstrom": {"As": [[9.124, 3.062, 7.783], [6.072, 2.277, 13.551], [5.81, 5.302, 7.456], [2.119, 4.439, 13.229], [8.25, 5.192, 6.817], [6.418, 7.809, 4.29], [1.206, 1.6, 2.998], [12.607, 13.454, 13.369], [11.803, 0.091, 8.264], [7.025, 9.416, 0.846], [9.797, 7.853, 13.032], [14.014, 11.786, 4.607], [8.698, 4.501, 4.448], [5.013, 2.855, 11.372], [11.306, 6.97, 5.912], [2.351, 4.836, 1.643], [0.575, 0.818, 13.623], [3.4, 2.731, 2.509]], "Se": [[8.572, 11.33, 10.273], [6.626, 0.046, 9.135], [1.277, 7.78, 11.13], [3.24, 10.023, 3.556], [12.488, 13.34, 1.746], [7.129, 3.564, 10.41], [9.672, 11.193, 0.345], [11.435, 1.624, 4.818], [12.786, 4.792, 3.115], [13.506, 7.966, 5.555], [10.387, 0.587, 10.169]], "Si": [[7.001, 2.245, 8.528], [0.332, 3.587, 1.962], [12.81, 3.464, 4.973], [12.833, 9.733, 4.314], [9.367, 2.441, 5.481], [5.416, 9.978, 4.36], [14.041, 11.765, 2.22], [10.518, 9.829, 1.827], [8.773, 13.336, 9.199], [2.16, 11.142, 5.259]], "Te": [[12.689, 11.646, 8.831], [4.02, 8.971, 12.25], [7.614, 0.27, 12.866], [3.343, 13.369, 5.594], [11.047, 10.984, 10.926], [7.024, 11.18, 2.825], [3.86, 13.464, 11.654], [1.831, 13.845, 7.903], [1.955, 11.732, 0.632], [9.782, 3.531, 0.518], [3.89, 1.16, 0.434], [9.797, 7.397, 1.579], [5.343, 7.613, 1.839], [4.367, 5.312, 12.162], [1.09, 2.652, 5.413], [11.604, 6.203, 11.964], [5.758, 11.104, 6.598], [1.441, 4.008, 9.479], [11.05, 8.199, 8.263], [7.525, 6.578, 12.667], [9.19, 0.919, 0.998], [12.174, 4.747, 7.036], [7.32, 4.977, 0.948], [0.263, 6.46, 9.155], [6.612, 3.182, 3.626], [13.086, 9.395, 1.723], [13.215, 3.015, 13.816], [9.649, 13.089, 6.853], [13.143, 2.634, 9.976], [5.558, 11.005, 13.212], [7.701, 0.719, 4.802], [7.859, 9.334, 7.07], [4.55, 6.357, 5.381], [10.005, 6.099, 9.745], [1.368, 0.821, 11.113], [0.839, 6.763, 13.433], [0.014, 11.35, 12.759], [4.463, 8.689, 9.514], [2.998, 11.776, 9.347], [4.933, 2.805, 7.243], [1.857, 9.844, 7.33], [10.363, 10.289, 4.331], [7.106, 7.923, 9.419]]}}, "run_times": ["a learned potential's quench at 0.5 K/ps in LAMMPS, 4 melts to a run, 4 runs (400 to 401 atoms): 6,552 to 7,493 s each on 4 vCPUs (AMD EPYC).", "a learned potential's quench of 6 small cells in LAMMPS (82 atoms): 287 s on 4 vCPUs (AMD EPYC).", "r²SCAN-D3 relaxation, 6 runs (81 to 83 atoms): 118 to 600 s each on 16 vCPUs (AMD EPYC).", "r²SCAN-D3 single point, 6 runs (81 to 83 atoms): 11 to 21 s each on 16 vCPUs (AMD EPYC).", "HSE06 single point, 6 runs (81 to 83 atoms): 30 to 81 s each on 16 vCPUs (AMD EPYC)."]}